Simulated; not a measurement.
{"series": "Ordered monolayers: R = 11-aminoundecyl; bare TiN(100); 3.74 molecules per nm²", "what_changes": "the head", "about": "These values are gathered from the members' own records, and the series may have further members that aren't given here. A pair of members is compared in the methods that have both. The methods disagree on it if two put it in opposite orders, each by more than any stated margin, and it's otherwise too close to tell if one is within that margin. Signs are counted likewise. A percentage is null where the mean size is within the margin. Agreement between methods doesn't show that they're right.", "quantities": [{"quantity": "the energy of the equation, per molecule, in eV", "methods_and_checks": ["Plane-wave PAW DFT in VASP 6.6.1, at 0 K with no vibrations. rev-vdW-DF2 relaxed the structures, and r²SCAN+rVV10, optB88-vdW and BEEF-vdW are single points on those. These calculations missed our marks against measured monolayers, as their changes of work function are off by 69 to 87%, mostly too negative, and their energies are unchecked. A second, harder search of 55 random layers found a packing over 0.1 eV lower for 3 of them, by up to 0.3 eV (16%). It moved their changes of work function, which depend strongly on the packing, by about 0.14 eV (12%) on average, and by up to 1.6 eV."], "members": [{"member": "R–COOH → RCOO* + ½ H₂", "rev-vdW-DF2": -3.23, "r²SCAN+rVV10": -3.51, "optB88-vdW": -3.8, "BEEF-vdW": -2.94}, {"member": "R–PO(OH)₂ → RPO₃H* + ½ H₂", "rev-vdW-DF2": -4.0, "r²SCAN+rVV10": -4.37, "optB88-vdW": -4.6, "BEEF-vdW": -3.36}, {"member": "R–SH → RS* + ½ H₂", "rev-vdW-DF2": -2.06, "r²SCAN+rVV10": -2.29, "optB88-vdW": -2.55, "BEEF-vdW": -1.34}], "agreement": {"margin": 0.1, "all methods": {"on_each_member's_sign": {"agree": 3, "disagree": 0}, "on_each_pair's_order": {"agree": 3, "disagree": 0}}, "r²SCAN+rVV10 against rev-vdW-DF2": {"on_each_member's_sign": {"agree": 3, "disagree": 0}, "on_each_pair's_order": {"agree": 3, "disagree": 0}, "mean_difference": -0.293, "mean_absolute_difference_as_percent_of_the_mean_size": 9.5, "mean_absolute_difference_in_changes_between_members_as_percent_of_their_mean_size": 7.2}, "optB88-vdW against rev-vdW-DF2": {"on_each_member's_sign": {"agree": 3, "disagree": 0}, "on_each_pair's_order": {"agree": 3, "disagree": 0}, "mean_difference": -0.553, "mean_absolute_difference_as_percent_of_the_mean_size": 17.9, "mean_absolute_difference_in_changes_between_members_as_percent_of_their_mean_size": 5.7}, "BEEF-vdW against rev-vdW-DF2": {"on_each_member's_sign": {"agree": 3, "disagree": 0}, "on_each_pair's_order": {"agree": 3, "disagree": 0}, "mean_difference": 0.55, "mean_absolute_difference_as_percent_of_the_mean_size": 17.8, "mean_absolute_difference_in_changes_between_members_as_percent_of_their_mean_size": 22.2}}}, {"quantity": "the change of work function, in eV", "methods_and_checks": ["Plane-wave PAW DFT in VASP 6.6.1, at 0 K with no vibrations. rev-vdW-DF2 relaxed the structures, and r²SCAN+rVV10, optB88-vdW and BEEF-vdW are single points on those. These calculations missed our marks against measured monolayers, as their changes of work function are off by 69 to 87%, mostly too negative, and their energies are unchecked. A second, harder search of 55 random layers found a packing over 0.1 eV lower for 3 of them, by up to 0.3 eV (16%). It moved their changes of work function, which depend strongly on the packing, by about 0.14 eV (12%) on average, and by up to 1.6 eV."], "members": [{"member": "R–COOH → RCOO* + ½ H₂", "rev-vdW-DF2": -0.32, "r²SCAN+rVV10": -0.22, "optB88-vdW": -0.27, "BEEF-vdW": -0.17}, {"member": "R–PO(OH)₂ → RPO₃H* + ½ H₂", "rev-vdW-DF2": -0.19, "r²SCAN+rVV10": -0.06, "optB88-vdW": -0.14, "BEEF-vdW": -0.04}, {"member": "R–SH → RS* + ½ H₂", "rev-vdW-DF2": 1.59, "r²SCAN+rVV10": 1.77, "optB88-vdW": 1.64, "BEEF-vdW": 1.71}], "agreement": {"margin": 0.3, "all methods": {"on_each_member's_sign": {"agree": 1, "disagree": 0, "too_close_to_tell": 2}, "on_each_pair's_order": {"agree": 2, "disagree": 0, "too_close_to_tell": 1}}, "r²SCAN+rVV10 against rev-vdW-DF2": {"on_each_member's_sign": {"agree": 1, "disagree": 0, "too_close_to_tell": 2}, "on_each_pair's_order": {"agree": 2, "disagree": 0, "too_close_to_tell": 1}, "mean_difference": 0.137, "mean_absolute_difference_as_percent_of_the_mean_size": 19.5, "mean_absolute_difference_in_changes_between_members_as_percent_of_their_mean_size": 4.2}, "optB88-vdW against rev-vdW-DF2": {"on_each_member's_sign": {"agree": 1, "disagree": 0, "too_close_to_tell": 2}, "on_each_pair's_order": {"agree": 2, "disagree": 0, "too_close_to_tell": 1}, "mean_difference": 0.05, "mean_absolute_difference_as_percent_of_the_mean_size": 7.1, "mean_absolute_difference_in_changes_between_members_as_percent_of_their_mean_size": 0.0}, "BEEF-vdW against rev-vdW-DF2": {"on_each_member's_sign": {"agree": 1, "disagree": 0, "too_close_to_tell": 2}, "on_each_pair's_order": {"agree": 2, "disagree": 0, "too_close_to_tell": 1}, "mean_difference": 0.14, "mean_absolute_difference_as_percent_of_the_mean_size": 20.0, "mean_absolute_difference_in_changes_between_members_as_percent_of_their_mean_size": 1.6}}}]}